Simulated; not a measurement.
{"series": "Adsorption of ethyl compounds, EtX, on bare α-MoO₃(010)", "what_changes": "the head group X", "about": "These values are gathered from the members' own records, and the series may have further members that aren't given here. A pair of members is compared in the methods that have both. The methods disagree on it if two put it in opposite orders, each by more than any stated margin, and it's otherwise too close to tell if one is within that margin. Signs are counted likewise. A percentage is null where the mean size is within the margin. Agreement between methods doesn't show that they're right.", "quantities": [{"quantity": "adsorption energy, in eV", "methods_and_checks": ["Plane-wave PAW DFT, with one adsorbate in a periodic slab's cell. A learned potential proposed the poses, r²SCAN+rVV10 relaxed the best, and the other functionals took its lowest structure, which they relaxed again on metals and left as it was elsewhere, so another form may be lower in them. Each value is for the lowest structure found in which the adsorbate stays whole, counted from the clean slab and the free adsorbate, and is negative for binding. A member that reacted in every start, or in effect in its lowest structure, is missing. Reactions weren't searched for and no barrier was calculated, so a member with no remark on a lower product may be only metastable too. Members can also differ in their cell, as each one's coverage shows, and unlike surfaces in their slab's thickness and in how fully they're ended."], "members": [{"member": "EtOH", "note": "0.8 per nm²; no bond to the surface", "r²SCAN+rVV10": -0.41, "rev-vdW-DF2": -0.3, "RPBE-D3": -0.29, "HSE06-D3": -0.32, "ωB97M-V": -0.38}, {"member": "EtSH", "note": "0.8 per nm²; no bond to the surface; its class is unchecked against measurements; its own record has a doubt", "r²SCAN+rVV10": -0.27, "rev-vdW-DF2": -0.26, "RPBE-D3": -0.28, "HSE06-D3": -0.24}, {"member": "EtCOOH", "note": "0.8 per nm²; hydrogen-bonded", "r²SCAN+rVV10": -0.56, "rev-vdW-DF2": -0.43, "RPBE-D3": -0.38, "HSE06-D3": -0.47, "ωB97M-V": -0.54}, {"member": "EtI", "note": "0.8 per nm²; no bond to the surface; its class is unchecked against measurements", "r²SCAN+rVV10": -0.37, "rev-vdW-DF2": -0.3, "RPBE-D3": -0.32, "HSE06-D3": -0.41, "ωB97M-V": -0.35}], "agreement": {"margin": 0.05, "all methods": {"on_each_member's_sign": {"agree": 4, "disagree": 0}, "on_each_pair's_order": {"agree": 3, "disagree": 0, "too_close_to_tell": 3}}, "rev-vdW-DF2 against r²SCAN+rVV10": {"on_each_member's_sign": {"agree": 4, "disagree": 0}, "on_each_pair's_order": {"agree": 3, "disagree": 0, "too_close_to_tell": 3}, "mean_difference": 0.08, "mean_absolute_difference_as_percent_of_the_mean_size": 19.9, "mean_absolute_difference_in_changes_between_members_as_percent_of_their_mean_size": 44.0}, "RPBE-D3 against r²SCAN+rVV10": {"on_each_member's_sign": {"agree": 4, "disagree": 0}, "on_each_pair's_order": {"agree": 3, "disagree": 0, "too_close_to_tell": 3}, "mean_difference": 0.085, "mean_absolute_difference_as_percent_of_the_mean_size": 22.4, "mean_absolute_difference_in_changes_between_members_as_percent_of_their_mean_size": 70.3}, "HSE06-D3 against r²SCAN+rVV10": {"on_each_member's_sign": {"agree": 4, "disagree": 0}, "on_each_pair's_order": {"agree": 5, "disagree": 0, "too_close_to_tell": 1}, "mean_difference": 0.0425, "mean_absolute_difference_as_percent_of_the_mean_size": 15.5, "mean_absolute_difference_in_changes_between_members_as_percent_of_their_mean_size": 49.5}, "ωB97M-V against r²SCAN+rVV10": {"on_each_member's_sign": {"agree": 3, "disagree": 0}, "on_each_pair's_order": {"agree": 2, "disagree": 0, "too_close_to_tell": 1}, "mean_difference": 0.0233, "mean_absolute_difference_as_percent_of_the_mean_size": 5.2, "mean_absolute_difference_in_changes_between_members_as_percent_of_their_mean_size": 5.3}}}]}